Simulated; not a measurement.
{"property": "nucleation of a metal on a surface: a small cluster, flat against heaped", "metal": "In", "atoms": 4, "substrate": "hydroxylated monoclinic HfO₂(-111), with 2.3 terminal OH and 2.3 bridging OH per nm²", "series": ["In clusters on hydroxylated monoclinic HfO₂(-111), with 2.3 terminal OH and 2.3 bridging OH per nm², by the number of atoms", "Clusters of 4 atoms on hydroxylated monoclinic HfO₂(-111), with 2.3 terminal OH and 2.3 bridging OH per nm², by the metal", "Clusters of 4 In atoms, by the substrate"], "slab": "The slab was cut from the bulk crystal, with 3 trilayers, of which the lowest is held. Water was split on it, at places that were sought with the learned potential PET-MAD and ranked in r²SCAN+rVV10. Its back has the same ending, which is held too. Its cell has 126 atoms. A terminal OH can lean over to bridge two Hf at almost no change of energy, so an adsorbate can move it. On the like face of ZrO₂ every OH is bridging.", "method": "Plane-wave PAW DFT, with a dipole correction, a 2×2 k-mesh and 0.03 eV of Gaussian smearing, from which the energies are extrapolated to none. r²SCAN+rVV10 (cutoff 570 eV) chose the structures. PBEsol (510 eV) and rev-vdW-DF2 (510 eV) relaxed those again wherever they give a value, with no wider search. All are on r²SCAN+rVV10's lattice. HSE06+D3(BJ) (510 eV) gives single points on r²SCAN+rVV10's structures. In the DFT code each final energy had a search for lower electronic states with collinear spins, which doesn't try every magnetic order. There is no spin–orbit, zero-point or thermal term, and no vibrations were calculated. The free atom is in each method's lowest state, which needn't be the real atom's.", "search": "The learned potentials PET-MAD-S v1.6.0 and PET-OMat-S v1.0.0 (with D3) and a third one relaxed 490 random, grown and altered starts, and any that split or came within 4.3 Å of its periodic image was dropped. r²SCAN+rVV10 at 450 eV on a 1×1 k-mesh shifted off Γ began to relax 23 of their low structures, and went on with 8, of which 2 had the full settings. A potential also chose some of the relaxations' steps, but every structure here ends on DFT's own forces (at most 0.06 eV/Å, or 0.08 in the other relaxed methods).", "definitions": "A cluster is heaped if an atom sits on top of others, or stands over 1.2 Å above one and clearly further from the slab, so an upright one counts. Any other is called flat, and can be tilted, puckered or even three-dimensional. Either may be a saddle. One under which a bond of the slab has parted counts apart, as reacted. Reactions, alloying and defects weren't searched for. But for their difference, the energies are of the lower of flat and heaped, and a positive binding is a gain.", "known_errors": "This method missed our own marks against measurements. In r²SCAN+rVV10, dimers' binding on metals had a median error of 47% (0.09 eV; always guessing the measured median gives 34%), too strong in 6 of 14, with the right sign in 10 of 11 changes over 0.1 eV. Lone atoms' binding, nearly all on metals, had a median error of 26% (0.53 eV; always guessing the measured median gives 15%), too strong in 21 of 26, with the right sign in 48 of 62 changes over 0.1 eV. Whether the flat cluster of six is the lower gave the observed wetting in 50 of 59 pairs, and wrongly said 'wets' in 9 and 'does not wet' in 0, while guessing that metals alone are wetted gets 50. No nitride, silica or passivated face was among these. A search of twice the effort from another seed, on 25 random pairs of this sort, ended over 0.1 eV lower for 8 of 129 structures and as much higher for 1 (by at most 1.2 eV, or 11% of that one's binding against free atoms). It found 6 forms that the first hadn't, and missed 3. With a denser mesh (and a metal one layer thicker) or a wider sheet, the binding per atom of 12 clusters of four against free atoms moved by at most 0.09 eV (2%). Heaped less flat moved by at most 0.11 eV (10% of its mean size), but for one case whose new search missed the lowest heap, by 2.0 eV.", "energies_eV": {"heaped less flat, for the whole cluster (positive if flat is lower)": {"r²SCAN+rVV10": -0.02, "PBEsol": -0.02, "rev-vdW-DF2": 0.02, "HSE06+D3(BJ)": -0.04}, "binding per atom, against lone adatoms": {"r²SCAN+rVV10": 0.25, "PBEsol": 0.41, "rev-vdW-DF2": 0.3, "HSE06+D3(BJ)": 0.32}, "binding of the last atom, against a lone adatom": {"r²SCAN+rVV10": 0.36, "PBEsol": 0.7, "rev-vdW-DF2": 0.5}, "binding per atom, against free atoms": {"r²SCAN+rVV10": 1.86, "PBEsol": 1.82, "rev-vdW-DF2": 1.67, "HSE06+D3(BJ)": 1.84}, "binding against two clusters, of 2 and 2 atoms": {"r²SCAN+rVV10": 0.52, "PBEsol": 0.66, "rev-vdW-DF2": 0.44, "HSE06+D3(BJ)": 0.64}}, "agreement_on_the_sign": {"heaped less flat, for the whole cluster (positive if flat is lower)": "too close to tell, as a value is within 0.05 eV of zero", "binding per atom, against lone adatoms": "all 4 methods agree"}, "structures_in_r²SCAN+rVV10": {"surface_cell_ang": [[11.87, 0.0], [-4.94, 11.03]], "flat": {"shape": "planar", "raised_atoms": 0, "distances_between_neighbours_ang": [2.85, 2.99, 3.0], "each_atom's_nearest_in_the_slab_ang": ["O 2.61, O 2.89", "O 2.43, O 2.50, H 2.71", "O 2.57, O 2.61, H 2.91", "O 2.66"], "heights_over_the_clean_slab's_highest_atom_but_H_ang": [1.01, 0.88, 0.84, 1.21], "largest_move_of_a_slab_atom_but_H_ang": 0.13, "bader_charge_e": 0.72, "atoms'_Hirshfeld_moments_muB": [0.0, 0.0, 0.0, 0.0], "moment_of_the_cell_muB": 0.0, "highest_filled_and_lowest_empty_level_on_the_mesh_from_the_vacuum_eV": [-3.8, -2.81], "binding_within_the_cluster_lifted_off_and_frozen_eV": 4.35, "binding_of_that_frozen_cluster_to_the_slab_eV": 3.08, "distance_to_its_periodic_image_ang": 7.2, "atoms_from_its_middle_ang": ["In 1.95 2.19 0.02", "In 1.33 -2.26 -0.11", "In -3.10 -0.25 -0.14", "In -0.18 0.31 0.23"], "nearest_slab_atoms_ang": ["O 2.95 -1.25 -1.60", "O 0.32 -2.40 -2.39", "O -2.87 -0.10 -2.70", "O -2.13 -2.52 -0.98", "O 4.17 1.18 -0.92", "O 0.10 1.56 -2.10", "H -1.35 -2.56 -0.41", "H 3.44 -0.51 -1.17", "O 2.46 1.21 -2.86", "Hf 1.38 3.12 -2.87", "O -2.73 2.47 -1.60", "Hf 1.18 -0.33 -2.63", "H 4.98 1.12 -0.41", "Hf -4.92 -0.67 -2.83", "O 2.74 -3.81 -2.69"]}, "heaped": {"shape": "three-dimensional", "raised_atoms": 1, "distances_between_neighbours_ang": [2.78, 2.97, 3.0, 3.14, 3.48], "each_atom's_nearest_in_the_slab_ang": ["O 2.42, O 2.46", "O 3.87", "O 2.55", "O 2.29"], "heights_over_the_clean_slab's_highest_atom_but_H_ang": [0.92, 2.83, 1.14, 1.39], "largest_move_of_a_slab_atom_but_H_ang": 0.44, "bader_charge_e": 0.54, "atoms'_Hirshfeld_moments_muB": [0.0, 0.0, 0.0, 0.0], "moment_of_the_cell_muB": 0.0, "highest_filled_and_lowest_empty_level_on_the_mesh_from_the_vacuum_eV": [-4.14, -3.23], "binding_within_the_cluster_lifted_off_and_frozen_eV": 4.68, "binding_of_that_frozen_cluster_to_the_slab_eV": 2.77, "distance_to_its_periodic_image_ang": 7.9, "atoms_from_its_middle_ang": ["In -0.59 2.39 -0.65", "In -0.63 0.12 1.26", "In -0.50 -2.35 -0.44", "In 1.73 -0.16 -0.18"], "nearest_slab_atoms_ang": ["O 2.79 -1.76 -1.43", "O -2.77 1.78 -1.50", "O -0.60 1.70 -3.01", "O -1.45 -1.81 -2.75", "H 3.67 -1.91 -1.07", "H -3.53 2.12 -1.01", "Hf 0.34 3.75 -3.19", "Hf -0.33 -3.73 -3.17", "O 2.09 2.89 -2.22", "H 1.91 -4.00 -1.60", "O 1.87 0.28 -3.30", "O 0.96 -2.11 -3.39"]}}, "states_in_HSE06+D3(BJ)": {"flat": {"moment_of_the_cell_muB": 0.0, "highest_filled_and_lowest_empty_level_on_the_mesh_from_the_vacuum_eV": [-3.86, -2.54]}, "heaped": {"moment_of_the_cell_muB": 0.0, "highest_filled_and_lowest_empty_level_on_the_mesh_from_the_vacuum_eV": [-4.22, -2.94]}, "clean slab": {"band_edges_from_the_vacuum_on_a_2x2_mesh_through_Gamma_eV": [-7.74, -1.76]}, "D3's_part_of_heaped_less_flat_which_can_jump_with_coordination_eV": 0.29}, "lone_adatom": {"binding_against_the_free_atom_eV": {"r²SCAN+rVV10": 1.61, "PBEsol": 1.41, "rev-vdW-DF2": 1.37, "HSE06+D3(BJ)": 1.53}, "in_r²SCAN+rVV10": {"each_atom's_nearest_in_the_slab_ang": ["O 2.39, O 2.44"], "heights_over_the_clean_slab's_highest_atom_but_H_ang": [0.97], "largest_move_of_a_slab_atom_but_H_ang": 0.35, "bader_charge_e": 0.35, "atoms'_Hirshfeld_moments_muB": [0.4], "moment_of_the_cell_muB": 1.0, "highest_filled_and_lowest_empty_level_on_the_mesh_from_the_vacuum_eV": [-3.66, -2.4]}}, "free_atom's_unpaired_electrons": {"r²SCAN+rVV10": 1.0, "PBEsol": 1.0, "rev-vdW-DF2": 1.0, "HSE06+D3(BJ)": 1.0}, "clean_slab_in_r²SCAN+rVV10": {"band_edges_from_the_vacuum_on_a_2x2_mesh_through_Gamma_eV": [-7.01, -2.15]}, "other_runs": "Those of the lone adatom, the clean slab and the other references are in this pair's record of two atoms, and each smaller cluster's in its own.", "run_times": ["relaxations with a learned potential, and not DFT, 5 runs (130 atoms): 2 to 26 s each on one shared H100.", "search for a cluster's structures on the learned potential PET-MAD-S v1.6.0 (130 atoms): 1,316 s on 8 vCPUs (AMD EPYC).", "search for a cluster's structures on the learned potential PET-OMat-S v1.0.0 (130 atoms): 769 s on 8 vCPUs (AMD EPYC).", "r²SCAN+rVV10 points of a first look at a cluster, in the DFT code, 10 runs (130 atoms): 13 to 19 s each on one H100.", "r²SCAN+rVV10 points of a first look at a cluster (first steps chosen on PET-MAD-S v1.6.0, corrected to them), in the DFT code, 7 runs (130 atoms): 22 to 45 s each on one H100.", "r²SCAN+rVV10 points of a first look at a cluster (first steps chosen on PET-OMat-S v1.0.0, corrected to them), in the DFT code, 6 runs (130 atoms): 21 to 28 s each on one H100.", "r²SCAN+rVV10 points that relax a cluster, in the DFT code, 3 runs (130 atoms): 9 to 26 s each on one H100.", "r²SCAN+rVV10 points that relax a cluster (first steps chosen on PET-OMat-S v1.0.0, corrected to them), in the DFT code, 3 runs (130 atoms): 22 to 56 s each on one H100.", "r²SCAN+rVV10 points that relax a cluster (first steps chosen on PET-MAD-S v1.6.0, corrected to them), in the DFT code, 2 runs (130 atoms): 38 to 39 s each on one H100.", "r²SCAN+rVV10 points that relax a cluster, with the search for lower states, in the DFT code, 2 runs (130 atoms): 51 to 57 s each on one H100.", "PBEsol points that relax a cluster, with the search for lower states, in the DFT code, 2 runs (130 atoms): 36 to 42 s each on one H100.", "rev-vdW-DF2 points that relax a cluster, with the search for lower states, in the DFT code, 2 runs (130 atoms): 34 to 46 s each on one H100.", "HSE06+D3(BJ) single point of a cluster on its slab, with the search for lower states, in the DFT code, 2 runs (130 atoms): 114 to 117 s each on one H100.", "r²SCAN+rVV10 single points of a cluster lifted off its slab, with the search for lower states, in the DFT code, 2 runs (4 atoms): 12 to 17 s each on one H100."]}